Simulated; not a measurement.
{"material": "amorphous As₄₉Se₅₁", "family": "chalcogenide glasses", "design": {"Ge": 0, "As": 49, "Sb": 0, "Si": 0, "Ga": 0, "chalcogens": {"Se": 100}}, "nominal_atomic_percent": {"As": 49, "Se": 51.0}, "method": "One small cell of this glass, which a learned potential quenched from the melt. r²SCAN-D3 in the DFT code relaxed the atoms without spin, in a cell whose volume the potential had set, and HSE06 was run on the result. A gap lies between a cell's highest filled and lowest empty levels at Γ. The gap without tail states leaves about four orbitals per hundred atoms out of each band. The formation energy is from the elements' crystals, with no correction. The quench is many orders of magnitude faster than any real melt's, and the glass has no hydrogen or pores, so a deposited film may be denser or lighter. This composition may crystallise or unmix when it is really melted. In tests r²SCAN-D3 lowered the potential's resting cells by 20 to 75 meV/atom, so the potential's structures are approximate.", "check_against_measurements": "None of these values has been checked against measurements.", "atoms_in_the_cell": {"As": 40, "Se": 41}, "shows_crystalline_order": false, "formation_energy_ev_per_atom": 0.005, "r2scan_gap_ev": 0.483, "r2scan_gap_without_tail_states_ev": 1.48, "hse06_gap_ev": 0.632, "hse06_gap_without_tail_states_ev": 1.943, "relaxation": {"converged": true, "steps": 20, "energy_change_ev": -3.033, "largest_force_left_ev_per_angstrom": 0.041}, "structure_from_the_learned_potential": {"cubic_cell_side_angstrom": 13.432, "positions_angstrom": {"As": [[12.174, 0.499, 13.081], [1.884, 12.39, 12.7], [4.798, 1.717, 8.462], [0.019, 6.347, 12.305], [10.293, 6.013, 11.167], [6.007, 4.117, 1.382], [3.8, 11.061, 9.849], [0.082, 3.411, 10.828], [11.18, 7.389, 1.08], [11.999, 2.282, 5.488], [11.519, 6.073, 4.481], [5.839, 12.15, 3.82], [5.653, 3.877, 5.993], [4.17, 8.696, 0.145], [1.669, 1.7, 4.093], [7.973, 1.38, 13.369], [8.542, 0.68, 5.428], [9.861, 9.328, 11.428], [0.395, 5.051, 6.752], [11.319, 9.965, 9.475], [1.28, 1.853, 1.609], [4.111, 8.569, 9.796], [7.546, 7.044, 5.934], [11.802, 12.342, 9.931], [1.37, 10.842, 10.764], [3.768, 13.062, 2.677], [9.506, 11.848, 4.738], [13.211, 4.229, 4.487], [9.202, 10.115, 8.157], [6.344, 6.394, 2.529], [10.766, 13.382, 7.879], [2.679, 10.016, 6.765], [7.665, 4.93, 9.094], [10.144, 10.389, 1.426], [11.876, 3.707, 7.554], [3.714, 9.104, 3.336], [8.057, 9.431, 2.563], [4.995, 0.521, 11.771], [3.271, 3.346, 12.663], [5.711, 11.517, 7.942]], "Se": [[9.521, 3.918, 10.296], [1.838, 8.845, 4.792], [1.831, 12.707, 4.099], [5.063, 9.723, 6.485], [12.728, 8.509, 13.039], [0.573, 12.223, 8.99], [12.839, 7.214, 2.806], [3.331, 7.19, 1.869], [2.324, 4.261, 10.647], [0.786, 1.138, 11.894], [2.27, 8.186, 8.298], [13.329, 2.233, 8.736], [8.263, 3.699, 0.666], [7.057, 0.795, 3.556], [7.157, 1.384, 11.082], [7.05, 2.794, 7.801], [5.438, 6.152, 6.697], [11.429, 5.176, 13.278], [3.608, 3.274, 7.103], [10.429, 12.472, 2.6], [12.545, 7.048, 6.441], [2.854, 10.339, 1.371], [11.49, 11.887, 6.12], [3.981, 1.897, 3.529], [7.661, 7.653, 0.936], [6.556, 11.096, 1.74], [8.062, 5.616, 4.021], [5.691, 0.879, 0.615], [12.334, 1.943, 1.605], [9.387, 11.312, 12.736], [7.936, 9.148, 9.969], [2.744, 8.054, 11.748], [12.453, 6.307, 10.09], [9.821, 2.537, 4.535], [13.286, 11.951, 0.45], [5.137, 4.894, 12.711], [9.069, 5.879, 7.414], [8.682, 12.421, 8.61], [4.676, 13.357, 6.831], [5.215, 11.498, 11.724], [1.855, 4.139, 1.074]]}}, "structure_relaxed_by_dft": {"cubic_cell_side_angstrom": 13.432, "positions_angstrom": {"As": [[12.213, 1.014, 12.951], [1.771, 12.175, 12.737], [3.673, 0.799, 8.68], [13.364, 6.495, 12.327], [10.275, 5.687, 11.356], [5.965, 4.092, 1.161], [3.437, 10.997, 9.702], [13.38, 3.393, 10.587], [11.076, 7.935, 1.271], [12.277, 2.563, 5.193], [11.315, 6.554, 4.686], [5.992, 12.306, 3.821], [5.768, 3.202, 6.612], [4.037, 9.356, 0.101], [1.947, 1.952, 4.17], [7.797, 1.376, 12.936], [8.881, 0.625, 5.176], [9.747, 9.115, 11.491], [0.445, 5.234, 6.479], [11.232, 9.914, 9.61], [1.512, 2.057, 1.705], [4.051, 8.579, 9.902], [7.477, 6.54, 5.873], [11.482, 12.345, 9.946], [1.201, 10.647, 10.845], [4.015, 13.384, 2.628], [9.766, 11.721, 4.736], [13.009, 4.73, 4.169], [9.182, 9.844, 8.166], [6.339, 6.029, 2.746], [10.787, 13.163, 7.714], [2.602, 9.585, 6.778], [8.003, 4.589, 8.998], [9.817, 10.117, 1.572], [12.041, 3.797, 7.342], [3.945, 9.275, 3.554], [7.754, 9.314, 2.887], [4.709, 0.862, 11.011], [3.125, 3.712, 12.717], [5.738, 11.337, 8.027]], "Se": [[9.891, 3.627, 10.199], [2.398, 8.124, 4.917], [1.991, 12.984, 4.028], [5.105, 9.576, 6.638], [12.58, 8.799, 13.094], [0.383, 12.354, 9.369], [12.381, 8.198, 3.255], [3.764, 7.678, 1.828], [2.005, 4.73, 10.791], [0.849, 1.587, 11.898], [2.169, 7.95, 8.522], [0.133, 2.284, 8.449], [8.139, 3.744, 0.28], [7.508, 0.617, 3.166], [6.996, 1.353, 10.612], [7.962, 2.713, 7.54], [5.517, 5.627, 6.91], [11.681, 4.936, 13.184], [4.166, 3.15, 8.408], [10.887, 11.962, 2.639], [12.653, 7.337, 6.536], [2.29, 10.646, 1.126], [11.711, 11.554, 6.173], [4.331, 2.082, 3.709], [7.62, 7.509, 1.303], [6.322, 10.915, 1.86], [7.952, 4.897, 4.124], [5.725, 0.806, 0.406], [12.586, 1.828, 1.786], [9.099, 10.984, 12.919], [7.809, 9.199, 10.041], [2.752, 8.105, 11.881], [12.269, 6.494, 10.162], [10.139, 2.374, 4.113], [12.791, 12.113, 13.199], [4.907, 5.352, 12.801], [9.219, 6.102, 7.498], [8.583, 12.202, 8.02], [5.006, 13.315, 6.88], [4.708, 11.884, 11.551], [1.8, 4.412, 1.202]]}}, "run_times": ["a learned potential's quench at 0.5 K/ps in LAMMPS, 4 melts to a run, 4 runs (400 atoms): 6,264 to 7,382 s each on 4 vCPUs (AMD EPYC).", "a learned potential's quench of 6 small cells in LAMMPS (81 atoms): 332 s on 4 vCPUs (AMD EPYC).", "r²SCAN-D3 relaxation, 6 runs (81 to 82 atoms): 184 to 358 s each on 16 vCPUs (AMD EPYC, Intel Xeon).", "r²SCAN-D3 single point, 6 runs (81 to 82 atoms): 10 to 24 s each on 16 vCPUs (AMD EPYC, Intel Xeon).", "HSE06 single point, 6 runs (81 to 82 atoms): 26 to 76 s each on 16 vCPUs (AMD EPYC, Intel Xeon)."]}